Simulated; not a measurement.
{"series": "The 180° wall on (100), with the tetragonal pattern reversed and the polar layers in register, moving so that the threefold oxygens pass through the cations' plane, into the next tetrahedron along c, with Sr in place of a cation, with a charge of −2, at (0, 0, 0) of the non-polar parent's cell, in a supercell of 192 sites", "what_changes": "the crystal", "about": "These values are gathered from the members' own records, and the series may have further members that aren't given here. A pair of members is compared in the methods that have both. The methods disagree on it if two put it in opposite orders, each by more than any stated margin, and it's otherwise too close to tell if one is within that margin. Signs are counted likewise. A percentage is null where the mean size is within the margin. Agreement between methods doesn't show that they're right.", "quantities": [{"quantity": "the defect's binding energy to the wall, in eV", "methods_and_checks": ["Plane-wave PAW DFT at 0 K in the DFT code. The structures are r²SCAN+rVV10's, and the other methods are single points on those, scaled to their own lattices. No measured binding energy was found. In cells of 1.5 to 2.25 times the area, those of 54 cases in wurtzites changed on average by 7% of their mean size (one more took another form), three in PbTiO₃ by 27% and nine in HfO₂ by 23%."], "members": [{"member": "HfO₂", "r²SCAN+rVV10": 0.332, "r²SCAN": 0.332, "PBEsol": 0.305, "LDA": 0.322, "HSE06": 0.341}, {"member": "Hf₀.₅Zr₀.₅O₂ (ordered, in planes that alternate along c)", "r²SCAN+rVV10": 0.271, "r²SCAN": 0.271, "PBEsol": 0.254, "LDA": 0.277, "HSE06": 0.285}], "agreement": {"margin": 0.02, "all methods": {"on_each_member's_sign": {"agree": 2, "disagree": 0}, "on_each_pair's_order": {"agree": 1, "disagree": 0}}, "r²SCAN against r²SCAN+rVV10": {"on_each_member's_sign": {"agree": 2, "disagree": 0}, "on_each_pair's_order": {"agree": 1, "disagree": 0}, "mean_difference": 0.0, "mean_absolute_difference_as_percent_of_the_mean_size": 0.0, "mean_absolute_difference_in_changes_between_members_as_percent_of_their_mean_size": 0.0}, "PBEsol against r²SCAN+rVV10": {"on_each_member's_sign": {"agree": 2, "disagree": 0}, "on_each_pair's_order": {"agree": 1, "disagree": 0}, "mean_difference": -0.022, "mean_absolute_difference_as_percent_of_the_mean_size": 7.3, "mean_absolute_difference_in_changes_between_members_as_percent_of_their_mean_size": 16.4}, "LDA against r²SCAN+rVV10": {"on_each_member's_sign": {"agree": 2, "disagree": 0}, "on_each_pair's_order": {"agree": 1, "disagree": 0}, "mean_difference": -0.002, "mean_absolute_difference_as_percent_of_the_mean_size": 2.7, "mean_absolute_difference_in_changes_between_members_as_percent_of_their_mean_size": 26.2}, "HSE06 against r²SCAN+rVV10": {"on_each_member's_sign": {"agree": 2, "disagree": 0}, "on_each_pair's_order": {"agree": 1, "disagree": 0}, "mean_difference": 0.0115, "mean_absolute_difference_as_percent_of_the_mean_size": 3.8, "mean_absolute_difference_in_changes_between_members_as_percent_of_their_mean_size": 8.2}}}, {"quantity": "the barrier of the step through the defect, as the mean of its two directions, less the clean wall's, in eV", "methods_and_checks": ["Plane-wave PAW DFT at 0 K in the DFT code. The structures are r²SCAN+rVV10's, and the other methods are single points on those, scaled to their own lattices. These barriers are for a periodic cell, and none has been checked against a measurement. In AlN eight defects' effects on one changed by 100% of their mean size, on average, in a cell of twice the area."], "members": [{"member": "HfO₂", "r²SCAN+rVV10": 0.105, "r²SCAN": 0.133, "PBEsol": 0.099, "LDA": 0.067, "HSE06": 0.149}, {"member": "Hf₀.₅Zr₀.₅O₂ (ordered, in planes that alternate along c)", "r²SCAN+rVV10": 0.067, "r²SCAN": 0.092, "PBEsol": 0.065, "LDA": 0.031, "HSE06": 0.12}], "agreement": {"margin": 0.02, "all methods": {"on_each_member's_sign": {"agree": 2, "disagree": 0}, "on_each_pair's_order": {"agree": 1, "disagree": 0}}, "r²SCAN against r²SCAN+rVV10": {"on_each_member's_sign": {"agree": 2, "disagree": 0}, "on_each_pair's_order": {"agree": 1, "disagree": 0}, "mean_difference": 0.0265, "mean_absolute_difference_as_percent_of_the_mean_size": 30.8, "mean_absolute_difference_in_changes_between_members_as_percent_of_their_mean_size": 7.9}, "PBEsol against r²SCAN+rVV10": {"on_each_member's_sign": {"agree": 2, "disagree": 0}, "on_each_pair's_order": {"agree": 1, "disagree": 0}, "mean_difference": -0.004, "mean_absolute_difference_as_percent_of_the_mean_size": 4.7, "mean_absolute_difference_in_changes_between_members_as_percent_of_their_mean_size": 10.5}, "LDA against r²SCAN+rVV10": {"on_each_member's_sign": {"agree": 2, "disagree": 0}, "on_each_pair's_order": {"agree": 1, "disagree": 0}, "mean_difference": -0.037, "mean_absolute_difference_as_percent_of_the_mean_size": 43.0, "mean_absolute_difference_in_changes_between_members_as_percent_of_their_mean_size": 5.3}, "HSE06 against r²SCAN+rVV10": {"on_each_member's_sign": {"agree": 2, "disagree": 0}, "on_each_pair's_order": {"agree": 1, "disagree": 0}, "mean_difference": 0.0485, "mean_absolute_difference_as_percent_of_the_mean_size": 56.4, "mean_absolute_difference_in_changes_between_members_as_percent_of_their_mean_size": 23.7}}}, {"quantity": "the highest climb to pass the defect, in the harder direction, less the clean wall's barrier, in eV", "methods_and_checks": ["Plane-wave PAW DFT at 0 K in the DFT code. The structures are r²SCAN+rVV10's, and the other methods are single points on those, scaled to their own lattices. These barriers are for a periodic cell, and none has been checked against a measurement. In AlN eight defects' effects on one changed by 100% of their mean size, on average, in a cell of twice the area."], "members": [{"member": "HfO₂", "r²SCAN+rVV10": 0.439, "r²SCAN": 0.444, "PBEsol": 0.415, "LDA": 0.429, "HSE06": 0.455}, {"member": "Hf₀.₅Zr₀.₅O₂ (ordered, in planes that alternate along c)", "r²SCAN+rVV10": 0.368, "r²SCAN": 0.373, "PBEsol": 0.356, "LDA": 0.372, "HSE06": 0.393}], "agreement": {"margin": 0.02, "all methods": {"on_each_member's_sign": {"agree": 2, "disagree": 0}, "on_each_pair's_order": {"agree": 1, "disagree": 0}}, "r²SCAN against r²SCAN+rVV10": {"on_each_member's_sign": {"agree": 2, "disagree": 0}, "on_each_pair's_order": {"agree": 1, "disagree": 0}, "mean_difference": 0.005, "mean_absolute_difference_as_percent_of_the_mean_size": 1.2, "mean_absolute_difference_in_changes_between_members_as_percent_of_their_mean_size": 0.0}, "PBEsol against r²SCAN+rVV10": {"on_each_member's_sign": {"agree": 2, "disagree": 0}, "on_each_pair's_order": {"agree": 1, "disagree": 0}, "mean_difference": -0.018, "mean_absolute_difference_as_percent_of_the_mean_size": 4.5, "mean_absolute_difference_in_changes_between_members_as_percent_of_their_mean_size": 16.9}, "LDA against r²SCAN+rVV10": {"on_each_member's_sign": {"agree": 2, "disagree": 0}, "on_each_pair's_order": {"agree": 1, "disagree": 0}, "mean_difference": -0.003, "mean_absolute_difference_as_percent_of_the_mean_size": 1.7, "mean_absolute_difference_in_changes_between_members_as_percent_of_their_mean_size": 19.7}, "HSE06 against r²SCAN+rVV10": {"on_each_member's_sign": {"agree": 2, "disagree": 0}, "on_each_pair's_order": {"agree": 1, "disagree": 0}, "mean_difference": 0.0205, "mean_absolute_difference_as_percent_of_the_mean_size": 5.1, "mean_absolute_difference_in_changes_between_members_as_percent_of_their_mean_size": 12.7}}}]}